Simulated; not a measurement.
{"material": "R-3m KPrO₂(0001) on R3m InSe(0001)", "family": "junctions of semiconductors and insulators", "design": {"substrate": "InSe R3m", "film": "KPrO2", "fit": 1}, "method": "One abrupt interface between two stoichiometric slabs in vacuum, at 0 K, with the film strained to the substrate. Indices are on the axes of each space group's standard setting. Each crystal was relaxed beforehand in r²SCAN+rVV10 in VASP. The learned potential PET-MAD ranked its faces and endings, and with D3 chose the arrangement, and but for magnetic metals and some other magnets set the film's thinning and inner displacements and each slab's far face, which DFT holds as they are. r²SCAN+rVV10 in our DFT code (PAW, 480 eV, dipole correction) relaxed up to 6 Å on each side of the interface, and the same atoms of each slab alone, for up to three pairs of endings. The values are those of the pair with the highest work of separation less the cost of its two cuts, which is the potential's less what the bare slabs gain in DFT. Band edges are those of the unstrained bulk crystals in HSE06, plus any spin–orbit shift from r²SCAN in VASP, lined up by the atoms' potentials in each slab's middle, and followed to the interface along any field there.", "check_against_measurements": {"summary": "The valence offsets were compared with published measurements on 103 pairs, whatever face was measured, and the conduction offsets on 40, many of them derived from measured gaps. They were 0.91 and 0.93 eV off (root mean square). Half of the valence offsets were within 0.38 eV, but 19 missed by over 1 eV, and the worst by 3.9 eV. Sorted afterwards, those with a face that is said to be made neutral by a partly filled plane, or with a warning of a field, did no better than predicting no change, and those with a gap of over 6 eV were about 1.2 eV off. The work and the dipole are unchecked. About a fifth of the library was added after this comparison: most of its magnets, ordered alloys and semimetals, every crystal of over 24 atoms, and those with Pr, Nd or a noble gas.", "properties": {"valence offset": {"bar": "missed, with a mean error in a change of 0.92 eV, against a bar of 0.35 and 1.76 for predicting no change", "least_change_taken_as_resolved": "0.95 eV"}, "conduction offset": {"bar": "missed, with a mean error in a change of 0.70 eV, against a bar of 0.35 and 1.42 for predicting no change", "least_change_taken_as_resolved": "0.95 eV"}}}, "known_limit": "Our DFT code often warns that a k-mesh, which is shifted off Γ, lacks the crystal's symmetry. For 107 bulk crystals with that warning, the HSE06 gaps were within 0.1 eV of VASP's. Its effect on the slabs is untested.", "warnings": ["The 4f electrons of Pr are held in the core, as for a trivalent atom, by pslibrary's PAW files with an added f projector that was set by agreement with VASP.", "In real KPrO₂, 4f levels can lie inside this gap, which may then be narrower by over 1 eV, with a higher valence edge, and neither code has them.", "Nothing tests how far the two crystals would react in time, or whether this interface could be grown. Other faces, endings or oxygen contents can give very different values."], "caution": "Some of these results are doubtful; see the notes after them.", "substrate": {"formula": "InSe", "space_group": "R3m", "lattice_lengths_A": [4.022, 4.022, 25.297], "face": "(0001)", "cells_in_the_ending": 1, "outer_planes_before_relaxing": "Se, In at 1.3 Å", "on_the_relaxed_bare_face": "each element's outermost atom lies at a depth of 0.0 Å for Se and 1.3 Å for In", "hse06_gap_eV": 1.12, "r2scan_rvv10_gap_without_spin_orbit_coupling_eV": 0.8, "spin_orbit_coupling_included": true, "bare_ionisation_energy_eV": 5.68, "bare_electron_affinity_eV": 4.56}, "film": {"formula": "KPrO2", "space_group": "R-3m", "lattice_lengths_A": [3.647, 3.647, 18.618], "face": "(0001)", "cells_in_the_ending": 2, "outer_planes_before_relaxing": "K, O₂ at 1.9 Å", "on_the_relaxed_bare_face": "each element's outermost atom lies at a depth of 0.0 Å for K, 1.5 Å for O and 2.8 Å for Pr", "note": "The lattice lengths are the unstrained crystal's, and the bare levels the strained film's.", "hse06_gap_eV": 5.02, "r2scan_rvv10_gap_without_spin_orbit_coupling_eV": 4.01, "spin_orbit_coupling_included": true, "bare_ionisation_energy_eV": 2.34, "bare_electron_affinity_eV": -2.68}, "fit": "4 cells of KPrO₂(0001) on 3 of InSe(0001), with [11-20] along [10-10], in 42.0 Å² and 84 atoms; the film is strained by −4.5% and −4.5% in the plane and +3.3% along its normal", "values": {"valence_offset_eV": 0.82, "conduction_offset_eV": 4.72, "work_of_separation_J_per_m2": 0.29, "shortest_distance_across_A": 3.4, "interface_dipole_eV": -2.52, "alignment": "staggered (type II), with the lower conduction edge in InSe and the higher valence edge in KPrO₂"}, "standard_errors": {"valence_offset_eV": 0.2, "conduction_offset_eV": 0.2, "interface_dipole_eV": 0.2}, "definitions": {"valence_offset_eV": "The film's valence edge less the substrate's.", "conduction_offset_eV": "The film's conduction edge less the substrate's.", "work_of_separation_J_per_m2": "The energy to part the interface into two relaxed slabs, with the film still strained.", "shortest_distance_across_A": "The shortest distance between an atom of the substrate and one of the film.", "interface_dipole_eV": "How far joining raises the film's levels against the substrate's, from where a common vacuum level puts them.", "standard_errors": "Rough allowances for tied endings, a field in a slab, charge in r²SCAN's bands or a semimetal's gap on the k-mesh. They aren't statistical, and leave out the method's own error."}, "search": ["the learned potential PET-MAD, with D3's dispersion, relaxed 32 placings, and has a work of separation of 0.70 J/m² for this one", "InSe ends, before relaxing and in one cell of its face, in Se, In at 1.3 Å", "KPrO₂(0001) is made neutral by a partly filled outer plane, and ends, before relaxing and in 2 cells of its face, in K, O₂ at 1.9 Å", "the potential has no spin, and was given La in place of Pr"], "other_endings": [], "bonding": "shortest distance across 3.40 Å (K–Se, the film's atom first); contacts within 1.17 times their covalent radii and 0.7 Å of both atoms' shortest: K–Se 4.8 per nm² at 3.40–3.44 Å", "structure": {"cell_A": [[0.0, 6.966, 0.0], [-6.033, -3.483, 0.0], [0.0, 0.0, 57.6]], "symbols": "Se In In Se Se In In Se Se In In Se Se In In Se Se In In Se Se In In Se Se In In Se Se In In Se Se In In Se K O O Pr Pr O O K K O O Pr Pr O O K K O O Pr Pr O O K K O O Pr Pr O O K K O O Pr Pr O O K K O O Pr Pr O O K", "substrate_atoms": 36, "positions_from_the_learned_potential_A": [[-2.01, 3.49, 6.93], [-4.02, 2.33, 8.2], [-4.02, 2.32, 11.0], [-0.0, 0.0, 12.27], [-4.02, 2.32, 15.37], [-2.01, 1.16, 16.64], [-2.01, 1.16, 19.43], [-4.02, 2.32, 20.7], [-2.01, 1.16, 23.81], [-4.03, 0.01, 25.04], [-0.05, 6.93, 27.87], [-2.03, 1.14, 29.24], [-4.02, 0.01, 6.93], [-6.03, -1.15, 8.2], [-0.0, 2.32, 11.0], [-2.01, 3.48, 12.27], [-0.0, 2.32, 15.37], [-4.02, -2.32, 16.64], [-4.02, -2.32, 19.43], [0.0, 2.32, 20.7], [-4.02, -2.32, 23.81], [-0.01, -0.0, 25.06], [-1.94, 3.44, 27.87], [-4.01, 4.63, 29.07], [-6.03, -3.48, 6.93], [-2.01, -1.15, 8.2], [-2.01, -1.16, 11.0], [-4.02, 0.0, 12.27], [-2.01, -1.16, 15.37], [-6.03, 1.16, 16.64], [0.0, 4.64, 19.43], [-2.01, -1.16, 20.7], [-0.0, 4.64, 23.81], [-2.01, 3.48, 25.05], [-4.02, 0.04, 27.83], [-6.0, 1.14, 29.25], [-3.68, 2.85, 50.67], [-1.96, 2.85, 48.84], [-4.78, -2.38, 49.06], [-5.91, 2.85, 47.86], [-2.89, 4.59, 47.53], [-3.96, 2.85, 46.31], [-0.81, 4.59, 46.43], [-4.91, -2.37, 44.49], [-1.89, 2.85, 44.49], [-2.9, 4.59, 42.59], [-5.91, 2.85, 42.59], [-0.89, 4.59, 41.29], [-3.9, 2.85, 41.29], [-4.91, -2.37, 39.99], [-1.89, 2.85, 39.99], [-5.91, 2.85, 38.09], [-2.9, 4.59, 38.09], [-3.85, 2.86, 36.32], [-0.96, 4.6, 36.2], [-1.9, 2.86, 34.76], [-4.92, -2.38, 35.06], [-5.84, 2.84, 33.79], [-3.04, 4.6, 33.59], [-4.12, 2.82, 31.86], [-3.68, -0.63, 50.67], [-1.96, -0.63, 48.84], [-4.78, 1.11, 49.06], [-5.91, -0.63, 47.86], [-2.89, 1.11, 47.53], [-3.96, -0.63, 46.31], [-0.81, 1.11, 46.43], [-4.91, 1.11, 44.49], [-1.89, -0.63, 44.49], [-2.9, 1.11, 42.59], [-5.91, -0.63, 42.59], [-0.89, 1.11, 41.29], [-3.9, -0.63, 41.29], [-4.91, 1.11, 39.99], [-1.89, -0.63, 39.99], [-5.91, -0.63, 38.09], [-2.9, 1.11, 38.09], [-3.85, -0.64, 36.31], [-0.96, 1.12, 36.19], [-1.9, -0.63, 34.74], [-4.91, 1.11, 35.08], [-5.85, -0.62, 33.8], [-3.03, 1.11, 33.61], [-4.16, -0.59, 31.87]], "relaxed_positions_A": [[-2.01, 3.49, 6.93], [-4.02, 2.33, 8.2], [-4.02, 2.32, 11.0], [0.0, 0.0, 12.27], [-4.02, 2.32, 15.37], [-2.01, 1.16, 16.64], [-2.01, 1.16, 19.43], [-4.02, 2.32, 20.7], [-2.01, 1.16, 23.81], [-4.02, 0.0, 25.04], [-0.05, 6.94, 27.85], [-2.03, 1.15, 29.18], [-4.02, 0.01, 6.93], [-6.03, -1.15, 8.2], [0.0, 2.32, 11.0], [-2.01, 3.48, 12.27], [0.0, 2.32, 15.37], [-4.02, -2.32, 16.64], [-4.02, -2.32, 19.43], [0.0, 2.32, 20.7], [-4.02, -2.32, 23.81], [-0.01, -0.0, 25.06], [-1.98, 3.45, 27.86], [-4.03, 4.64, 29.04], [-6.03, -3.48, 6.93], [-2.01, -1.15, 8.2], [-2.01, -1.16, 11.0], [-4.02, 0.0, 12.27], [-2.01, -1.16, 15.37], [-6.03, 1.16, 16.64], [0.0, 4.64, 19.43], [-2.01, -1.16, 20.7], [0.0, 4.64, 23.81], [-2.01, 3.48, 25.06], [-4.02, 0.04, 27.83], [-6.03, 1.15, 29.17], [-3.68, 2.85, 50.73], [-1.96, 2.85, 48.9], [-4.78, -2.37, 49.12], [-5.91, 2.85, 47.91], [-2.89, 4.6, 47.59], [-3.96, 2.86, 46.37], [-0.81, 4.6, 46.49], [-4.91, -2.37, 44.55], [-1.89, 2.86, 44.55], [-2.9, 4.6, 42.64], [-5.91, 2.86, 42.64], [-0.88, 4.6, 41.35], [-3.9, 2.86, 41.35], [-4.91, -2.37, 40.05], [-1.89, 2.86, 40.05], [-5.91, 2.86, 38.14], [-2.89, 4.6, 38.14], [-3.84, 2.86, 36.3], [-0.97, 4.6, 36.18], [-1.89, 2.86, 34.78], [-4.92, -2.37, 35.08], [-5.83, 2.85, 33.78], [-3.04, 4.6, 33.59], [-4.11, 2.84, 31.96], [-3.68, -0.63, 50.73], [-1.96, -0.63, 48.9], [-4.78, 1.11, 49.12], [-5.91, -0.63, 47.91], [-2.89, 1.11, 47.59], [-3.96, -0.63, 46.37], [-0.81, 1.11, 46.49], [-4.91, 1.11, 44.55], [-1.89, -0.63, 44.55], [-2.9, 1.11, 42.64], [-5.91, -0.63, 42.64], [-0.88, 1.11, 41.35], [-3.9, -0.63, 41.35], [-4.91, 1.12, 40.05], [-1.89, -0.63, 40.05], [-5.91, -0.63, 38.14], [-2.89, 1.11, 38.14], [-3.84, -0.63, 36.3], [-0.97, 1.11, 36.17], [-1.89, -0.63, 34.77], [-4.91, 1.12, 35.1], [-5.83, -0.62, 33.79], [-3.04, 1.12, 33.6], [-4.12, -0.6, 31.97]], "largest_force_eV_per_A": 0.017}, "notes_on_the_results": {"warnings": ["The slab of InSe carries a field, by which its levels are put 0.17 eV lower at the interface than in its middle. The values are less sure for that.", "In the slab of KPrO₂, the elements' potentials have shifted from the bulk's by amounts that differ by 0.39 eV, and their mean places its edges.", "Alone, the slab of KPrO₂ has states deep in its gap, as a face that isn't fully reconstructed does. Its bare levels, the dipole and the work may therefore be far from a real surface's, and so may the line-up where the crystals hardly bond.", "In r²SCAN's narrower gaps the two crystals' bands overlap, so charge that passes between them may make the offsets too small."]}, "run_times": ["structure search with the learned potential PET-MAD and D3 (84 atoms): 112 s on 16 vCPUs (AMD EPYC).", "r²SCAN+rVV10 potentials and edges of a bulk crystal in our DFT code, 2 runs (4 atoms): 7 to 8 s each on 16 vCPUs (AMD EPYC, Intel Xeon).", "HSE06 band edges of a bulk crystal in our DFT code (4 atoms): 13 s on 16 vCPUs (AMD EPYC).", "HSE06 band edges of a bulk crystal in our DFT code (4 atoms): 38 s on 16 vCPUs (AMD EPYC).", "r²SCAN+rVV10 relaxation of a slab in our DFT code, 3 runs (36 to 84 atoms): 49 to 806 s each on 16 vCPUs (AMD EPYC).", "r²SCAN+rVV10 single point of a slab in our DFT code, 3 runs (36 to 84 atoms): 32 to 321 s each on 16 vCPUs (AMD EPYC, Intel Xeon)."]}